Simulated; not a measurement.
{"reaction": "Pt(CH3)3Cp + Si2H6 → PtH(CH3)2Cp + CH3SiH2SiH3", "what": "Exchange of ligands in the gas: CH3 on Pt changes places with H on the Si of Si2H6.", "abbreviations": {"Cp": "cyclopentadienyl, C5H5"}, "about": "One reaction of two uncharged molecules in the gas. The first is a precursor for atomic layer or chemical vapour deposition, a fragment of one or the product of its earlier exchanges, and the other a co-reactant, etchant, by-product or radical that it may meet. Such reactions run where doses overlap, and are only analogues of those on a surface. The reaction was listed by rule, so the same pair may react faster in another way, and its molecules may never have been made. Each is taken as a monomer, though some, such as BH3 and many of Al's, dimerise. Formulas show which atoms are joined, and no multiple bonds.", "method": {"program": "PySCF 2.15.1, in Gaussian basis sets with density fitting. Elements beyond Kr have scalar-relativistic core potentials, and lighter ones no relativity.", "search": "The learned potential OrbMol-v2 searched each molecule's shapes, conformers and spins. It sought the path from random guesses with the bonds half made, and by drawing the free molecules together, and followed each saddle down on both sides. Isomers of one complex are taken to interconvert freely.", "structures": "The lowest few forms of each molecule and the lowest path's saddles were relaxed in ωB97X-D3(BJ), in def2-TZVP with def2-SVP on C and H. So were that path's intermediates, and the reactants' complex and the deepest one where the potential binds them by over 34 kJ/mol, in one whole spin. That functional also gave the harmonic vibrations (by finite differences), the dipoles, the Mayer bond orders and the Hirshfeld charges, whose free atoms are spherical, spin-restricted Hartree–Fock ones.", "energies": "Single points on those structures in def2-TZVPD, with no counterpoise correction. ωB97M-V is the main method, and each molecule has the spin that is lowest in it. Open shells are unrestricted, and so is a singlet saddle, pair's complex or molecule with a partly filled d shell, where ωB97X-D3(BJ) finds that lower. Those states were tested for stability only in that functional, from which the others start. The d⁰ molecules of Cr, Ru and Os were tested too, unless a doubt says otherwise, but are taken as open shells only where all four functionals prefer that by 8 kJ/mol or more, since exact exchange favours it. Other singlet molecules are restricted and untested. r²SCAN has no exact exchange, and usually puts barriers too low. Spin–orbit coupling is left out, but for the levels of free O, OH and halogen atoms, which are from separate first-order PBE0 runs in our DFT code.", "thermal_terms": "Ideal gases at 1 bar, of rigid rotors with unscaled harmonic vibrations, each in one conformer. The entropy of modes under about 100 cm⁻¹ is damped by Grimme's formula. All the methods share these terms."}, "known_errors": ["Against measurements on small molecules, ωB97M-V missed three of our five marks. Its reaction enthalpies are off by 7 kJ/mol on average (8%) in 27 cases with no transition metal, which passed, and by 20 (24%) in 14 with one, which missed. Its 16 rates of abstraction are off threefold on average, which passed. Its 12 other rates are off twentyfold, and their changes between like cases by 106%, which missed. The worst are its only two of transition metals: Ti(NMe2)4 with NH3 is ten million times too slow, for no known reason, and Fe(CO)4 with H2, which changes spin, 20,000 times too fast. Its 20 activation energies are off by 7 kJ/mol (42%), which missed. In that order CCSD(T), which lacks that Ti case, is off by 6%, 16%, elevenfold, eightfold and 21%. Four more cases have no calculated rate. Nearly all the rates are of silanes and germanes, and none is of Mo, W, Ru, Rh or Ir, nor of an exchange between centres, a silylation, an addition to an oxo or a transfer of O.", "In 47 random cases with a rate, most of them small, a separate search from other random starts gave one over ten times higher in 1 (2%), by 300,000 times, and over ten times lower in 2.", "DFT refines only the potential's lowest saddle for a stage, unless that fails. "], "molecules": {"Pt(CH3)3Cp": {"spin": "singlet", "reacting_bonds": ["Pt–C 2.05 Å, order 0.94"], "charges_e": ["Pt +0.49"], "dipole_D": 1.34, "symmetry_number": 1}, "Si2H6": {"spin": "singlet", "reacting_bonds": ["Si–H 1.49 Å, order 0.95"], "charges_e": ["Si +0.20"], "dipole_D": 0.0, "symmetry_number": 6}, "PtH(CH3)2Cp": {"spin": "singlet", "reacting_bonds": ["Pt–H 1.54 Å, order 0.86"], "charges_e": ["Pt +0.42"], "dipole_D": 1.45, "symmetry_number": 1}, "CH3SiH2SiH3": {"spin": "singlet", "reacting_bonds": ["Si–C 1.88 Å, order 1.11"], "charges_e": ["Si +0.23"], "dipole_D": 0.92, "symmetry_number": 1}}, "reaction_enthalpy_at_298_K_kJ_mol": {"ωB97M-V": -54.9, "PW6B95-D3(BJ)": -51.7, "PBE0-D3(BJ)": -55.3, "r²SCAN-D4": -52.7, "range": "3.6 kJ/mol, 7% of their mean size", "signs": "agree"}, "of_which_zero_point_kJ_mol": 2.8, "reaction_entropy_at_298_K_J_mol_K": 16.7, "ωB97M-V_reaction_free_energy_at_1_bar_kJ_mol": {"100 °C": -61.3, "200 °C": -63.2, "300 °C": -65.1, "400 °C": -67.1}, "paths": [{"whole_spin": "singlet", "tries": 176, "path": "The lowest found, which DFT didn't confirm whole, so it has no rate. A lower one may exist.", "stages": [{"no_saddle_in_DFT": "The potential has one between the reactants' complex and the products' complex. DFT converged one from it, but its descents didn't reach those minima.", "electronic_energy_of_the_potentials_saddle_over_the_free_reactants_kJ_mol": {"ωB97M-V": 150.0, "PW6B95-D3(BJ)": 148.0, "PBE0-D3(BJ)": 137.2, "r²SCAN-D4": 137.1, "range": "12.9 kJ/mol, 9% of their mean size", "signs": "agree"}}]}], "run_times": ["search over shapes, conformers and spins, with the learned potential OrbMol-v2, 4 runs (8 to 23 atoms): 12 to 211 s each on 4 vCPUs (AMD EPYC, Intel Xeon).", "ωB97X-D3(BJ) relaxations and vibrations, and single points in four functionals, in PySCF, 2 runs (20 to 23 atoms): 1,260 to 1,538 s each on 8 vCPUs (AMD EPYC).", "ωB97X-D3(BJ) relaxations and vibrations, and single points in four functionals, in PySCF, 2 runs (8 to 11 atoms): 60 to 149 s each on 4 vCPUs (AMD EPYC).", "search for a reaction's path, with the learned potential OrbMol-v2, 2 runs (31 atoms): 1,201 to 2,163 s each on 16 vCPUs (AMD EPYC, Intel Xeon).", "ωB97X-D3(BJ) saddle search and vibrations, and single points in four functionals, in PySCF (31 atoms): 15,268 s on 16 vCPUs (AMD EPYC)."]}